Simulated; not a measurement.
{"series": "On fluorinated wurtzite ZnO(10-10), with 11.9 F per nm², one Zn atom takes 2 of a neutral base", "what_changes": "the ligand", "about": "These values are gathered from the members' own records, and the series may have further members that aren't given here. A pair of members is compared in the methods that have both. The methods disagree on it if two put it in opposite orders, each by more than any stated margin, and it's otherwise too close to tell if one is within that margin. Signs are counted likewise. A percentage is null where the mean size is within the margin. Agreement between methods doesn't show that they're right.", "quantities": [{"quantity": "the energy to take up the last ligand, in eV", "methods_and_checks": ["A model of a step in thermal atomic layer etching. Materials and reagents are varied systematically, so this pair needn't be a known or workable etch. Each value is the energy of its equation's right side less the left, so a large positive one is a very unfavourable step. What isn't in square brackets is a gas. Each gas is the one written molecule, though some would condense or form dimers, as those of Al and Ga do strongly. Plane-wave PAW DFT, with no zero-point terms. Learned potentials proposed the structures, r²SCAN+rVV10 converged them, and any other method is a single point on those. RPBE has no dispersion term, so can put a state that dispersion binds, as it does a large adsorbed molecule, far too high. This sort of step hasn't been checked against measurements on surfaces. With two or more ligands on the atom, one search alone can miss a far lower form. "], "members": [{"member": "CH₃CN", "note": "[Zn with 1 CH₃CN] + CH₃CN → [Zn with 2 CH₃CN]. With 1 CH₃CN, 1 of the surface's own O has changed site. That state's energy includes this, on which the methods can differ much. With 2 CH₃CN, 1 of the surface's own O has changed site. That state's energy includes this, on which the methods can differ much. With 2 CH₃CN, the Zn atom has moved 4.1 Å from its site, and is already partly removed. The whole face can rebuild to a lower form.", "r²SCAN+rVV10": -1.23, "HSE06-D3(BJ)": -0.87, "rev-vdW-DF2": -0.71, "RPBE": 0.64, "ωB97M-V": -1.03}, {"member": "CO", "note": "[Zn with 1 CO] + CO → [Zn with 2 CO]. With 1 CO, 1 of the surface's own O has changed site. That state's energy includes this, on which the methods can differ much. With 2 CO, 1 of the surface's own O has changed site. That state's energy includes this, on which the methods can differ much. With 2 CO, the Zn atom has moved 4.6 Å from its site, and is already partly removed. By a learned potential, the surface with 2 CO on its Zn atom is metastable by about 0.3 eV. The whole face can rebuild to a lower form.", "r²SCAN+rVV10": -0.45, "HSE06-D3(BJ)": -0.02, "rev-vdW-DF2": -0.01, "RPBE": 1.04, "ωB97M-V": -0.21}, {"member": "NH₃", "note": "[Zn with 1 NH₃] + NH₃ → [Zn with 2 NH₃]. With 1 NH₃, 1 of the surface's own O has changed site. That state's energy includes this, on which the methods can differ much. With 2 NH₃, 1 of the surface's own O has changed site. That state's energy includes this, on which the methods can differ much. With 2 NH₃, the Zn atom has moved 4.2 Å from its site, and is already partly removed. The whole face can rebuild to a lower form.", "r²SCAN+rVV10": -1.29, "rev-vdW-DF2": -0.85, "RPBE": 0.21, "ωB97M-V": -1.12}, {"member": "NMe₃", "note": "[Zn with 1 NMe₃] + NMe₃ → [Zn with 2 NMe₃]. With 1 NMe₃, 1 of the surface's own O has changed site. That state's energy includes this, on which the methods can differ much. With 1 NMe₃, the Zn atom has moved 4.7 Å from its site, and is already partly removed. With 2 NMe₃, 1 of the surface's own O has changed site. That state's energy includes this, on which the methods can differ much. With 2 NMe₃, the Zn atom has moved 3.8 Å from its site, and is already partly removed. NMe₃ is trimethylamine. By a learned potential, the surface with 2 NMe₃ on its Zn atom is metastable by about 0.9 eV. The whole face can rebuild to a lower form.", "r²SCAN+rVV10": -0.79, "HSE06-D3(BJ)": -0.65, "rev-vdW-DF2": -0.65, "RPBE": 0.48, "ωB97M-V": -0.77}, {"member": "N₂H₄", "note": "[Zn with 1 N₂H₄] + N₂H₄ → [Zn with 2 N₂H₄]. With 1 N₂H₄, 1 of the surface's own O has changed site. That state's energy includes this, on which the methods can differ much. With 2 N₂H₄, 1 of the surface's own O has changed site. That state's energy includes this, on which the methods can differ much. With 2 N₂H₄, the Zn atom has moved 4.5 Å from its site, and is already partly removed. The whole face can rebuild to a lower form.", "r²SCAN+rVV10": -1.62, "HSE06-D3(BJ)": -1.44, "rev-vdW-DF2": -1.43, "RPBE": -0.79, "ωB97M-V": -1.54}, {"member": "PEt₃", "note": "[Zn with 1 PEt₃] + PEt₃ → [Zn with 2 PEt₃]. With 1 PEt₃, 1 of the surface's own O has changed site. That state's energy includes this, on which the methods can differ much. With 1 PEt₃, the Zn atom has moved 4.7 Å from its site, and is already partly removed. With 2 PEt₃, 1 of the surface's own O has changed site. That state's energy includes this, on which the methods can differ much. With 2 PEt₃, the Zn atom has moved 4.2 Å from its site, and is already partly removed. PEt₃ is triethylphosphine. By a learned potential, the surface with 2 PEt₃ on its Zn atom is metastable by about 0.4 eV. The whole face can rebuild to a lower form. Its own record lists a doubt.", "r²SCAN+rVV10": -1.36, "HSE06-D3(BJ)": -1.38, "rev-vdW-DF2": -1.19, "RPBE": 0.22, "ωB97M-V": -1.29}, {"member": "PMe₃", "note": "[Zn with 1 PMe₃] + PMe₃ → [Zn with 2 PMe₃]. With 1 PMe₃, 1 of the surface's own O has changed site. That state's energy includes this, on which the methods can differ much. With 1 PMe₃, the Zn atom has moved 4.6 Å from its site, and is already partly removed. With 2 PMe₃, 1 of the surface's own O has changed site. That state's energy includes this, on which the methods can differ much. With 2 PMe₃, the Zn atom has moved 4.2 Å from its site, and is already partly removed. PMe₃ is trimethylphosphine. By a learned potential, the surface with 2 PMe₃ on its Zn atom is metastable by about 0.5 eV. The whole face can rebuild to a lower form.", "r²SCAN+rVV10": -1.27, "HSE06-D3(BJ)": -1.29, "rev-vdW-DF2": -1.11, "ωB97M-V": -1.18}, {"member": "THF", "note": "[Zn with 1 THF] + THF → [Zn with 2 THF]. With 1 THF, 1 of the surface's own O has changed site. That state's energy includes this, on which the methods can differ much. With 2 THF, 1 of the surface's own O has changed site. That state's energy includes this, on which the methods can differ much. With 2 THF, the Zn atom has moved 4.0 Å from its site, and is already partly removed. THF is tetrahydrofuran. The whole face can rebuild to a lower form.", "r²SCAN+rVV10": -1.23, "HSE06-D3(BJ)": -0.85, "rev-vdW-DF2": -0.68, "RPBE": 0.96, "ωB97M-V": -1.12}, {"member": "py", "note": "[Zn with 1 py] + pyridine → [Zn with 2 py]. With 1 py, 1 of the surface's own O has changed site. That state's energy includes this, on which the methods can differ much. With 1 py, the Zn atom has moved 4.6 Å from its site, and is already partly removed. With 2 py, 1 of the surface's own O has changed site. That state's energy includes this, on which the methods can differ much. With 2 py, the Zn atom has moved 3.9 Å from its site, and is already partly removed. py is pyridine. The whole face can rebuild to a lower form. Its own record lists a doubt.", "r²SCAN+rVV10": -1.53, "HSE06-D3(BJ)": -1.45, "rev-vdW-DF2": -1.33, "ωB97M-V": -1.47}]}, {"quantity": "the energy for the atom to leave with its ligands, in eV", "methods_and_checks": ["A model of a step in thermal atomic layer etching. Materials and reagents are varied systematically, so this pair needn't be a known or workable etch. Each value is the energy of its equation's right side less the left, so a large positive one is a very unfavourable step. What isn't in square brackets is a gas. Each gas is the one written molecule, though some would condense or form dimers, as those of Al and Ga do strongly. Plane-wave PAW DFT, with no zero-point terms. Learned potentials proposed the structures, r²SCAN+rVV10 converged them, and any other method is a single point on those. RPBE has no dispersion term, so can put a state that dispersion binds, as it does a large adsorbed molecule, far too high. This sort of step hasn't been checked against measurements on surfaces. With two or more ligands on the atom, one search alone can miss a far lower form. "], "members": [{"member": "CH₃CN", "note": "[Zn with 2 CH₃CN] → [vacancy] + ZnF₂(CH₃CN)₂. With 2 CH₃CN, 1 of the surface's own O has changed site. That state's energy includes this, on which the methods can differ much. With 2 CH₃CN, the Zn atom has moved 4.1 Å from its site, and is already partly removed. Around the vacancy, 1 of the surface's own O has changed site. That state's energy includes this, on which the methods can differ much. The whole face can rebuild to a lower form.", "r²SCAN+rVV10": 4.09, "HSE06-D3(BJ)": 3.73, "rev-vdW-DF2": 3.27, "RPBE": 1.27, "ωB97M-V": 3.99}, {"member": "CO", "note": "[Zn with 2 CO] → [vacancy] + ZnF₂(CO)₂. With 2 CO, 1 of the surface's own O has changed site. That state's energy includes this, on which the methods can differ much. With 2 CO, the Zn atom has moved 4.6 Å from its site, and is already partly removed. Around the vacancy, 1 of the surface's own O has changed site. That state's energy includes this, on which the methods can differ much. By a learned potential, the surface with 2 CO on its Zn atom is metastable by about 0.3 eV. The whole face can rebuild to a lower form.", "r²SCAN+rVV10": 3.22, "HSE06-D3(BJ)": 2.75, "rev-vdW-DF2": 2.4, "RPBE": 0.72, "ωB97M-V": 3.09}, {"member": "NH₃", "note": "[Zn with 2 NH₃] → [vacancy] + ZnF₂(NH₃)₂. With 2 NH₃, 1 of the surface's own O has changed site. That state's energy includes this, on which the methods can differ much. With 2 NH₃, the Zn atom has moved 4.2 Å from its site, and is already partly removed. Around the vacancy, 1 of the surface's own O has changed site. That state's energy includes this, on which the methods can differ much. The whole face can rebuild to a lower form.", "r²SCAN+rVV10": 3.84, "HSE06-D3(BJ)": 3.44, "rev-vdW-DF2": 3.09, "RPBE": 1.4, "ωB97M-V": 3.73}, {"member": "NMe₃", "note": "[Zn with 2 NMe₃] → [vacancy] + ZnF₂(NMe₃)₂. With 2 NMe₃, 1 of the surface's own O has changed site. That state's energy includes this, on which the methods can differ much. With 2 NMe₃, the Zn atom has moved 3.8 Å from its site, and is already partly removed. Around the vacancy, 1 of the surface's own O has changed site. That state's energy includes this, on which the methods can differ much. By a learned potential, the surface with 2 NMe₃ on its Zn atom is metastable by about 0.9 eV. The whole face can rebuild to a lower form.", "r²SCAN+rVV10": 3.19, "HSE06-D3(BJ)": 2.75, "rev-vdW-DF2": 2.42, "RPBE": 0.09, "ωB97M-V": 3.14}, {"member": "N₂H₄", "note": "[Zn with 2 N₂H₄] → [vacancy] + ZnF₂(N₂H₄)₂. With 2 N₂H₄, 1 of the surface's own O has changed site. That state's energy includes this, on which the methods can differ much. With 2 N₂H₄, the Zn atom has moved 4.5 Å from its site, and is already partly removed. Around the vacancy, 1 of the surface's own O has changed site. That state's energy includes this, on which the methods can differ much. The whole face can rebuild to a lower form.", "r²SCAN+rVV10": 4.07, "HSE06-D3(BJ)": 3.59, "rev-vdW-DF2": 3.25, "RPBE": 1.31, "ωB97M-V": 3.89}, {"member": "PEt₃", "note": "[Zn with 2 PEt₃] → [vacancy] + ZnF₂(PEt₃)₂. With 2 PEt₃, 1 of the surface's own O has changed site. That state's energy includes this, on which the methods can differ much. With 2 PEt₃, the Zn atom has moved 4.2 Å from its site, and is already partly removed. Around the vacancy, 1 of the surface's own O has changed site. That state's energy includes this, on which the methods can differ much. By a learned potential, the surface with 2 PEt₃ on its Zn atom is metastable by about 0.4 eV. The whole face can rebuild to a lower form. Its own record lists a doubt.", "r²SCAN+rVV10": 4.05, "HSE06-D3(BJ)": 3.75, "rev-vdW-DF2": 3.23, "RPBE": 0.52, "ωB97M-V": 4.01}, {"member": "PMe₃", "note": "[Zn with 2 PMe₃] → [vacancy] + ZnF₂(PMe₃)₂. With 2 PMe₃, 1 of the surface's own O has changed site. That state's energy includes this, on which the methods can differ much. With 2 PMe₃, the Zn atom has moved 4.2 Å from its site, and is already partly removed. Around the vacancy, 1 of the surface's own O has changed site. That state's energy includes this, on which the methods can differ much. By a learned potential, the surface with 2 PMe₃ on its Zn atom is metastable by about 0.5 eV. The whole face can rebuild to a lower form.", "r²SCAN+rVV10": 4.04, "HSE06-D3(BJ)": 3.79, "rev-vdW-DF2": 3.27, "ωB97M-V": 4.01}, {"member": "THF", "note": "[Zn with 2 THF] → [vacancy] + ZnF₂(THF)₂. With 2 THF, 1 of the surface's own O has changed site. That state's energy includes this, on which the methods can differ much. With 2 THF, the Zn atom has moved 4.0 Å from its site, and is already partly removed. Around the vacancy, 1 of the surface's own O has changed site. That state's energy includes this, on which the methods can differ much. The whole face can rebuild to a lower form.", "r²SCAN+rVV10": 3.69, "HSE06-D3(BJ)": 3.35, "rev-vdW-DF2": 2.83, "RPBE": 0.62, "ωB97M-V": 3.65}, {"member": "py", "note": "[Zn with 2 py] → [vacancy] + ZnF₂(py)₂. With 2 py, 1 of the surface's own O has changed site. That state's energy includes this, on which the methods can differ much. With 2 py, the Zn atom has moved 3.9 Å from its site, and is already partly removed. Around the vacancy, 1 of the surface's own O has changed site. That state's energy includes this, on which the methods can differ much. The whole face can rebuild to a lower form. Its own record lists a doubt.", "r²SCAN+rVV10": 3.95, "HSE06-D3(BJ)": 3.54, "rev-vdW-DF2": 3.1, "ωB97M-V": 3.85}]}, {"quantity": "the energy of the whole removal from this site, in eV", "methods_and_checks": ["A model of a step in thermal atomic layer etching. Materials and reagents are varied systematically, so this pair needn't be a known or workable etch. Each value is the energy of its equation's right side less the left, so a large positive one is a very unfavourable step. What isn't in square brackets is a gas. Each gas is the one written molecule, though some would condense or form dimers, as those of Al and Ga do strongly. Plane-wave PAW DFT, with no zero-point terms. Learned potentials proposed the structures, r²SCAN+rVV10 converged them, and any other method is a single point on those. RPBE has no dispersion term, so can put a state that dispersion binds, as it does a large adsorbed molecule, far too high. This sort of step hasn't been checked against measurements on surfaces. With two or more ligands on the atom, one search alone can miss a far lower form. "], "members": [{"member": "CH₃CN", "note": "[surface] + 2 CH₃CN → [vacancy] + ZnF₂(CH₃CN)₂. Around the vacancy, 1 of the surface's own O has changed site. That state's energy includes this, on which the methods can differ much. The whole face can rebuild to a lower form.", "r²SCAN+rVV10": 1.49, "HSE06-D3(BJ)": 1.51, "rev-vdW-DF2": 1.27, "RPBE": 0.91, "ωB97M-V": 1.56}, {"member": "CO", "note": "[surface] + 2 CO → [vacancy] + ZnF₂(CO)₂. Around the vacancy, 1 of the surface's own O has changed site. That state's energy includes this, on which the methods can differ much. The whole face can rebuild to a lower form.", "r²SCAN+rVV10": 2.18, "HSE06-D3(BJ)": 2.16, "rev-vdW-DF2": 1.83, "RPBE": 1.28, "ωB97M-V": 2.32}, {"member": "NH₃", "note": "[surface] + 2 NH₃ → [vacancy] + ZnF₂(NH₃)₂. Around the vacancy, 1 of the surface's own O has changed site. That state's energy includes this, on which the methods can differ much. The whole face can rebuild to a lower form.", "r²SCAN+rVV10": 0.92, "HSE06-D3(BJ)": 0.87, "rev-vdW-DF2": 0.66, "RPBE": 0.24}, {"member": "NMe₃", "note": "[surface] + 2 NMe₃ → [vacancy] + ZnF₂(NMe₃)₂. Around the vacancy, 1 of the surface's own O has changed site. That state's energy includes this, on which the methods can differ much. The whole face can rebuild to a lower form.", "r²SCAN+rVV10": 0.54, "HSE06-D3(BJ)": 0.61, "rev-vdW-DF2": 0.37, "RPBE": 0.37, "ωB97M-V": 0.55}, {"member": "N₂H₄", "note": "[surface] + 2 N₂H₄ → [vacancy] + ZnF₂(N₂H₄)₂. Around the vacancy, 1 of the surface's own O has changed site. That state's energy includes this, on which the methods can differ much. The whole face can rebuild to a lower form.", "HSE06-D3(BJ)": 0.54, "rev-vdW-DF2": 0.3, "RPBE": 0.1, "ωB97M-V": 0.57}, {"member": "PEt₃", "note": "[surface] + 2 PEt₃ → [vacancy] + ZnF₂(PEt₃)₂. Around the vacancy, 1 of the surface's own O has changed site. That state's energy includes this, on which the methods can differ much. The whole face can rebuild to a lower form. Its own record lists a doubt.", "r²SCAN+rVV10": 0.36, "HSE06-D3(BJ)": 0.32, "rev-vdW-DF2": 0.2, "RPBE": 0.21, "ωB97M-V": 0.53}, {"member": "PMe₃", "note": "[surface] + 2 PMe₃ → [vacancy] + ZnF₂(PMe₃)₂. Around the vacancy, 1 of the surface's own O has changed site. That state's energy includes this, on which the methods can differ much. The whole face can rebuild to a lower form.", "r²SCAN+rVV10": 0.64, "HSE06-D3(BJ)": 0.64, "rev-vdW-DF2": 0.47, "RPBE": 0.21, "ωB97M-V": 0.84}, {"member": "THF", "note": "[surface] + 2 THF → [vacancy] + ZnF₂(THF)₂. Around the vacancy, 1 of the surface's own O has changed site. That state's energy includes this, on which the methods can differ much. The whole face can rebuild to a lower form.", "r²SCAN+rVV10": 1.01, "HSE06-D3(BJ)": 1.09, "rev-vdW-DF2": 0.83, "RPBE": 0.74, "ωB97M-V": 1.02}, {"member": "py", "note": "[surface] + 2 pyridine → [vacancy] + ZnF₂(py)₂. Around the vacancy, 1 of the surface's own O has changed site. That state's energy includes this, on which the methods can differ much. The whole face can rebuild to a lower form. Its own record lists a doubt.", "r²SCAN+rVV10": 0.57, "HSE06-D3(BJ)": 0.55, "rev-vdW-DF2": 0.34, "RPBE": 0.14, "ωB97M-V": 0.59}]}]}